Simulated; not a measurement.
{"formula": "Ge2OF5", "space_group": "C2/m", "property": "elastic stiffness", "method": {"name": "r²SCAN, from the stresses under strains of about 1% with the atoms relaxed, at 0 K", "program": "dft", "known_error": "In our tests of r²SCAN on semiconductors and insulators without moments, the bulk modulus was typically 6% from the measured one (167 crystals), and the shear modulus 4%, mostly too high (57)."}, "notes": ["The constants are the independent ones, in Voigt's notation, with x along a and y in the plane of a and b.", "The first three moduli are a polycrystal's, as Hill's means of Reuss's and Voigt's bounds, and they give the sound speeds and the Debye temperature. The hydrostatic bulk modulus is a single crystal's, in the limit of zero pressure. The minimum conductivity is Cahill's estimate of what vibrations alone would carry in the same solid fully disordered, at high temperature, and isn't the crystal's.", "An elastically stable crystal can still have unstable vibrations.", "The remaining notes are on the crystal's structure and ground state.", "The gap of a halide in r²SCAN is typically 25 to 35% too narrow, by our tests."], "caution": "Some of these results are doubtful; see the notes after them.", "structure": {"cell": {"a": 8.509, "b": 6.208, "c": 7.698, "beta": 116.32}, "sites": [["Ge", "2a", 0, 0, 0], ["Ge", "2c", 0, 0, 0.5], ["Ge", "4i", 0.4726, 0, 0.1728], ["O", "4g", 0, 0.3064, 0], ["F", "4i", 0.1076, 0, 0.2548], ["F", "4i", 0.2173, 0, 0.9933], ["F", "4i", 0.3032, 0, 0.6531], ["F", "8j", 0.0838, 0.2977, 0.7024]], "relaxed_in": "r²SCAN", "starting_structure": "a guess, made by putting other elements into another crystal's structure, and relaxing or resizing it with learned potentials"}, "values": {"bulk_modulus_GPa": 81.9, "shear_modulus_GPa": 35.9, "young_modulus_GPa": 94.0, "poisson_ratio": 0.31, "elastically_stable": true, "elastic_constants_GPa": {"C11": 188, "C12": 37.8, "C13": 43.5, "C22": 212, "C23": 39.7, "C33": 127, "C44": 26.8, "C55": 24.2, "C66": 21.5, "C15": 24.7, "C25": 1.5, "C35": 3.8, "C46": 1.6}, "density_g_per_cm3": 4.67, "hydrostatic_bulk_modulus_GPa": 78.3, "bulk_modulus_bounds_GPa": [78.3, 85.4], "shear_modulus_bounds_GPa": [30.3, 41.5], "universal_anisotropy_index": 2.0, "bulk_over_shear_modulus": 2.28, "young_moduli_along_x_y_z_GPa": [148, 196, 112], "linear_compressibilities_along_x_y_z_per_TPa": [4.09, 2.95, 5.73], "longitudinal_sound_speed_km_per_s": 5.27, "transverse_sound_speed_km_per_s": 2.77, "mean_sound_speed_km_per_s": 3.1, "debye_temperature_K": 410, "minimum_lattice_thermal_conductivity_W_per_m_K": 1.2}, "ground_state": {"method": "r²SCAN", "program": "dft", "energy_above_hull_meV_per_atom": 0, "magnetic_order": "none"}, "notes_on_the_results": {"notes": ["The crystal is so anisotropic that its polycrystal's shear modulus, and what follows from that, is only a rough guide."]}, "run_times": {"this_property": ["r²SCAN relaxation in a fixed cell for the elastic constants, 9 runs (16 atoms, 120 k-points): from 6 s (1 step) to 25 s (6 steps) on 16 vCPUs (AMD EPYC), summing to 2.2 min."]}}